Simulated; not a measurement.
{"series": "Thermal ALD on Al₃Ti(110) with Al(CH3CH(CH2)CH3)3", "what_changes": "the metal's precursor", "about": "These values are gathered from the members' own records, and the series may have further members that aren't given here. A pair of members is compared in the methods that have both. The methods disagree on it if two put it in opposite orders, each by more than any stated margin, and it's otherwise too close to tell if one is within that margin. Signs are counted likewise. A percentage is null where the mean size is within the margin. Agreement between methods doesn't show that they're right.", "quantities": [{"quantity": "the lowest temperature at which the film grows, limited or not, in K", "methods_and_checks": ["Our own mean-field simulations of thermal ALD on one face of the film, every 25 °C from 50 to 650 °C, with rate constants from plane-wave DFT: rev-vdW-DF2's structures and vibrations, and each functional's single points. Doses are 10 Pa of the precursor for 2 s and 100 Pa of each co-reactant for 10 s. optB88-vdW is close kin to rev-vdW-DF2, and RPBE has no dispersion, which can give a molecule a false barrier to landing. The model has only the film's own surface and buries free carbon only where a quantity says so, so it can miss the decomposition that ends a real window. It assumes that by-products never return, so that an uphill cycle can run, that a dose of Si or B limits itself, and that just one layer of a compound film can react in a cycle, and mixes freely. It also assumes that H and a co-reactant's own species don't crowd the precursor's, though in DFT's layers they do. Many windows rest on that, so a note gives rev-vdW-DF2's value with shared crowding where it differs. Each cycle has its own list of steps, whose choice can change a carbon-bearing precursor's growth hundreds of times, and decide whether there is any. A full layer can jam, since a step's products need their whole size in it, which can give a false lack of growth. Growth can be very sensitive to those sizes: making one residue 7% smaller cut one cycle's a hundredfold, and giving fragments that differ only in H their own sizes, in place of one, moved some onsets by over 200 K, in several functionals alike. Growth counts as the film's where it's near its composition, the precursor doesn't go on depositing with its residues, and no one foreign solid stays favoured, with over one atom a nm² of its foreign elements on the face, through all the doses (in unlimited growth, the precursor's) of the last cycle, or of most of the last ones where they swing. One usually is after some dose, so a real film may be impure. Growth doesn't count as self-limited where a longer dose of the precursor, or of a co-reactant with Al or Zn, was found to raise the deposit steeply, to several layers. All four functionals put every checked deposition from a halide, a carbonyl or RuO4 too far uphill, by about half of its enthalpy's mean size, so a lack of growth, or etching, may be false even where they agree. This model missed our pass mark against published processes (70% of each outcome right, and temperatures within 50 K, better than guessing their median and 75% in order). So did an earlier version, whose cases guided its changes. It ran at its own doses, on flat faces, and is fitted to no case, but wasn't built blind to any. Growth counted, self-limited or not, at any temperature that the paper tried, unless one foreign solid stayed favoured. The figures are rev-vdW-DF2's. Its new cases are too few for a pass. Of 6 processes that grew the metal, it grew it in 3, but all of those are just old cases with one more dose. In 6 that grew an oxide or a nitride, it grew no metal, but nothing else either. For 7 precursors, its temperatures of decomposition were a mean 219 K from the published ones (42% of the absolute temperature; +162 K with its sign), or 120 K (23%; +40 K) if their carbon can become graphite, against 85 K for guessing their median. Many of the published ones are only upper bounds, and one is disputed. On the old cases, which are no test of the changes, it grew the metal in 19 of the 24 that did (RPBE in 4, and rev-vdW-DF2 in 2 if every adsorbate crowds every other), and wrongly in 3 of the 11 that didn't. It was off by 78 K (16%; +58 K) in 18 lowest reported temperatures of growth, against 47 K for guessing, and by 267 K (50%; +255 K) in 8 of decomposition, or 126 K (24%; +37 K) with graphite, against 86 K. Temperatures outside 50 to 650 °C count as those ends, and without graphite 9 of the 15 precursors didn't decompose below 650 °C. Most of the processes that grew the metal burn the ligands of Ru, Rh or Ir, and none confirms the model's growth from a chloride, or of a silicide or an aluminide. The model also missed our pass mark on published processes for Co, Cu, Ni, Pt, W and four nitrides, with no silicide or aluminide among them. They were listed beforehand, but the model was then changed after runs on closely related cycles, and a few weren't calculated. In rev-vdW-DF2 it grew the metal in 13 of 15 that did (7 if every adsorbate crowds every other, and 4 in RPBE), though two of those were only a Cu precursor's own decomposition. The count stayed at 13 until more of nitrogen's steps were added, which made it 14, but that came after these results had been seen, so the gain is no test. It grew the metal in just 2 of 12 more that had been set aside as poorer tests. It grew a conducting nitride in 2 of 10 that did, and only from 450 °C. Of 28 that gave an oxide, another nitride or nothing, it wrongly grew the conductor in 11 (4 with that crowding), and nothing in 14. With O₂ or O₃ as the only co-reactant, all 12 processes of Co, Cu, Ni and W really gave oxides, but it gave the metal in 7. It was off by a mean 122 K (23% of the absolute temperature; +89 K with its sign) in 11 lowest reported temperatures of growth, most of all on the nitrides, against 79 K for guessing their median. In 11 temperatures of decomposition, many only bounds and none on Cu or Ni, it was off by 264 K (51%; +264 K), or 135 K (26%; +84 K) with graphite, against 66 K. Those figures count as 650 °C the 2 that didn't grow below that, and the 7 that didn't decompose (1 with graphite)."], "members": [{"member": "Ti(C6H6)2", "note": "The precursor's carbon has no sink in the model's main runs, so any that stays shuts the face, and limits the growth by assumption. A lack of deposition by the precursor alone, or a window's upper end, is therefore no sign that it's stable. Only bare C atoms and chains become graphite, so any other fragments can jam the face, and delay that by over 100 K. "}, {"member": "Ti(CH3)2Cp2", "note": "The precursor's carbon has no sink in the model's main runs, so any that stays shuts the face, and limits the growth by assumption. A lack of deposition by the precursor alone, or a window's upper end, is therefore no sign that it's stable. In the other limit, if its carbon can also become graphite with no barrier, which may be too easy, the precursor alone first goes on depositing at 400 °C in rev-vdW-DF2. Only bare C atoms and chains become graphite, so any other fragments can jam the face, and delay that by over 100 K."}, {"member": "Ti(CH3)Cl3", "note": "How much of it would form wasn't calculated. Any metal from the precursor by itself grows at this compound face's rates, though it would soon cover the face, so such growth may be false. The precursor's carbon has no sink in the model's main runs, so any that stays shuts the face, and limits the growth by assumption. A lack of deposition by the precursor alone, or a window's upper end, is therefore no sign that it's stable. In the other limit, if its carbon can also become graphite with no barrier, which may be too easy, the precursor alone first goes on depositing at 125 °C in rev-vdW-DF2. Only bare C atoms and chains become graphite, so any other fragments can jam the face, and delay that by over 100 K. TiCl3 leaves as fast as its vapour pressure in the model allows at 200 to 225 °C in r²SCAN+rVV10; 225 °C in optB88-vdW. That rate is an upper bound, and the pressure can be several powers of ten off, so any etching, onset or end of growth there is unsure. At 75 and 125 to 250 °C in rev-vdW-DF2; 150 and 250 °C in r²SCAN+rVV10; 100 and 250 to 300 °C in optB88-vdW the cycles don't settle, but swing, and their mean is given. Such swings need the model's uniform layer, and may not be real. In rev-vdW-DF2 at 150 to 175, 275 to 325 and 400 °C a dose converts or removes nearly all of the main solid in the one layer within reach, so with a deeper reach it might go on. Near or below the simulated amounts of C*, DFT's layers rebuild the face or react, so their saturation is unsure, and a real face may go on reacting."}, {"member": "Ti(CH3CH(CH3)O)4", "note": "The precursor's carbon has no sink in the model's main runs, so any that stays shuts the face, and limits the growth by assumption. A lack of deposition by the precursor alone, or a window's upper end, is therefore no sign that it's stable. In the other limit, if its carbon can also become graphite with no barrier, which may be too easy, the precursor alone still stops up to 650 °C in rev-vdW-DF2. Other residues, or fragments that don't reach bare C, can still shut the face, so that is no sign of stability either. Near or below the simulated amounts of O*, DFT's layers rebuild the face or react, so their saturation is unsure, and a real face may go on reacting."}, {"member": "Ti(N(CH3)2)2Cl2", "note": "Any metal from the precursor by itself grows at this compound face's rates, though it would soon cover the face, so such growth may be false. The precursor's carbon has no sink in the model's main runs, so any that stays shuts the face, and limits the growth by assumption. A lack of deposition by the precursor alone, or a window's upper end, is therefore no sign that it's stable. In the other limit, if its carbon can also become graphite with no barrier, which may be too easy, the precursor alone first goes on depositing at 300 °C in rev-vdW-DF2. Only bare C atoms and chains become graphite, so any other fragments can jam the face, and delay that by over 100 K. Near or below the simulated amounts of C* and N*, DFT's layers rebuild the face or react, so their saturation is unsure, and a real face may go on reacting."}, {"member": "Ti(N(CH3)2)3Cp", "note": "The precursor's carbon has no sink in the model's main runs, so any that stays shuts the face, and limits the growth by assumption. A lack of deposition by the precursor alone, or a window's upper end, is therefore no sign that it's stable. In the other limit, if its carbon can also become graphite with no barrier, which may be too easy, the precursor alone still stops up to 650 °C in rev-vdW-DF2. Other residues, or fragments that don't reach bare C, can still shut the face, so that is no sign of stability either."}, {"member": "Ti(N(CH3)2)4", "note": "The precursor's carbon has no sink in the model's main runs, so any that stays shuts the face, and limits the growth by assumption. A lack of deposition by the precursor alone, or a window's upper end, is therefore no sign that it's stable. Only bare C atoms and chains become graphite, so any other fragments can jam the face, and delay that by over 100 K. Near or below the simulated amounts of C* and N*, DFT's layers rebuild the face or react, so their saturation is unsure, and a real face may go on reacting."}, {"member": "TiBr4", "note": "With shared crowding, 398 K. TiBr3 leaves as fast as its vapour pressure in the model allows at 175 to 200 °C in rev-vdW-DF2; 200 to 275 °C in r²SCAN+rVV10; 200 to 275 °C in optB88-vdW. That rate is an upper bound, and the pressure can be several powers of ten off, so any etching, onset or end of growth there is unsure. Up to 400 °C the film is etched as TiBr3 in only some functionals (175 to 400 °C in RPBE), so that may be their error. At 175 °C that gas's vapour pressure is about 1e-5 Pa in rev-vdW-DF2, 1e-6 Pa in r²SCAN+rVV10, 1e-6 Pa in optB88-vdW and 1e11 Pa in RPBE. Whether the film grows up to 400 °C in rev-vdW-DF2 is reversed if a metal atom can join or leave the film with one halogen, as at a kink. In rev-vdW-DF2 at 275 to 400 °C a dose converts or removes nearly all of the main solid in the one layer within reach, so with a deeper reach it might go on."}, {"member": "TiCl4", "note": "With shared crowding, 398 K. The cycles already deposit from 398 K in r²SCAN+rVV10 (solid TiC), and only the favouring of that solid keeps this from counting. How much of it would form wasn't calculated. TiCl3 leaves as fast as its vapour pressure in the model allows at 175 to 225 °C in rev-vdW-DF2; 200 to 275 °C in r²SCAN+rVV10; 225 to 300 °C in optB88-vdW. That rate is an upper bound, and the pressure can be several powers of ten off, so any etching, onset or end of growth there is unsure. Up to 400 °C the film is etched as TiCl3 in only some functionals (150 to 400 °C in RPBE), so that may be their error. At 150 °C that gas's vapour pressure is about 1e-7 Pa in rev-vdW-DF2, 1e-8 Pa in r²SCAN+rVV10, 1e-9 Pa in optB88-vdW and 1e9 Pa in RPBE.", "rev-vdW-DF2": 348.0, "optB88-vdW": 348.0}, {"member": "TiCpCl3", "note": "The precursor's carbon has no sink in the model's main runs, so any that stays shuts the face, and limits the growth by assumption. A lack of deposition by the precursor alone, or a window's upper end, is therefore no sign that it's stable. In the other limit, if its carbon can also become graphite with no barrier, which may be too easy, the precursor alone first goes on depositing at 350 °C in rev-vdW-DF2. Only bare C atoms and chains become graphite, so any other fragments can jam the face, and delay that by over 100 K."}, {"member": "TiF4", "note": "That rate is an upper bound, and the pressure can be several powers of ten off, so any etching, onset or end of growth there is unsure. Up to 400 °C the film is etched as TiF3 in only some functionals (250 to 400 °C in RPBE), so that may be their error. At 250 °C that gas's vapour pressure is about 1e-7 Pa in rev-vdW-DF2, 1e-10 Pa in r²SCAN+rVV10, 1e-9 Pa in optB88-vdW and 1e1 Pa in RPBE. In rev-vdW-DF2 at 225 to 400 °C a dose converts or removes nearly all of the main solid in the one layer within reach, so with a deeper reach it might go on."}, {"member": "TiI4", "note": "With shared crowding, 398 K. The cycles already deposit from 348 K in optB88-vdW (solid TiH2), and only the favouring of that solid keeps this from counting. How much of it would form wasn't calculated. TiI3 (which is assumed to be as volatile as TiBr3) leaves as fast as its vapour pressure in the model allows at 200 to 275 °C in r²SCAN+rVV10; 200 to 225 °C in optB88-vdW. That rate is an upper bound, and the pressure can be several powers of ten off, so any etching, onset or end of growth there is unsure. Up to 400 °C the film is etched as TiI3 (which is assumed to be as volatile as TiBr3) in only some functionals (150 to 400 °C in RPBE), so that may be their error. Whether the film grows up to 400 °C in rev-vdW-DF2 is reversed if a metal atom can join or leave the film with one halogen, as at a kink. In rev-vdW-DF2 at 200 to 400 °C a dose converts or removes nearly all of the main solid in the one layer within reach, so with a deeper reach it might go on.", "r²SCAN+rVV10": 398.0}]}, {"quantity": "the lowest temperature at which the precursor by itself goes on depositing its metal, or a carbide, nitride, oxide or phosphide of it, in K", "methods_and_checks": ["Our own mean-field simulations of thermal ALD on one face of the film, every 25 °C from 50 to 650 °C, with rate constants from plane-wave DFT: rev-vdW-DF2's structures and vibrations, and each functional's single points. Doses are 10 Pa of the precursor for 2 s and 100 Pa of each co-reactant for 10 s. optB88-vdW is close kin to rev-vdW-DF2, and RPBE has no dispersion, which can give a molecule a false barrier to landing. The model has only the film's own surface and buries free carbon only where a quantity says so, so it can miss the decomposition that ends a real window. It assumes that by-products never return, so that an uphill cycle can run, that a dose of Si or B limits itself, and that just one layer of a compound film can react in a cycle, and mixes freely. It also assumes that H and a co-reactant's own species don't crowd the precursor's, though in DFT's layers they do. Many windows rest on that, so a note gives rev-vdW-DF2's value with shared crowding where it differs. Each cycle has its own list of steps, whose choice can change a carbon-bearing precursor's growth hundreds of times, and decide whether there is any. A full layer can jam, since a step's products need their whole size in it, which can give a false lack of growth. Growth can be very sensitive to those sizes: making one residue 7% smaller cut one cycle's a hundredfold, and giving fragments that differ only in H their own sizes, in place of one, moved some onsets by over 200 K, in several functionals alike. Growth counts as the film's where it's near its composition, the precursor doesn't go on depositing with its residues, and no one foreign solid stays favoured, with over one atom a nm² of its foreign elements on the face, through all the doses (in unlimited growth, the precursor's) of the last cycle, or of most of the last ones where they swing. One usually is after some dose, so a real film may be impure. Growth doesn't count as self-limited where a longer dose of the precursor, or of a co-reactant with Al or Zn, was found to raise the deposit steeply, to several layers. All four functionals put every checked deposition from a halide, a carbonyl or RuO4 too far uphill, by about half of its enthalpy's mean size, so a lack of growth, or etching, may be false even where they agree. This model missed our pass mark against published processes (70% of each outcome right, and temperatures within 50 K, better than guessing their median and 75% in order). So did an earlier version, whose cases guided its changes. It ran at its own doses, on flat faces, and is fitted to no case, but wasn't built blind to any. Growth counted, self-limited or not, at any temperature that the paper tried, unless one foreign solid stayed favoured. The figures are rev-vdW-DF2's. Its new cases are too few for a pass. Of 6 processes that grew the metal, it grew it in 3, but all of those are just old cases with one more dose. In 6 that grew an oxide or a nitride, it grew no metal, but nothing else either. For 7 precursors, its temperatures of decomposition were a mean 219 K from the published ones (42% of the absolute temperature; +162 K with its sign), or 120 K (23%; +40 K) if their carbon can become graphite, against 85 K for guessing their median. Many of the published ones are only upper bounds, and one is disputed. On the old cases, which are no test of the changes, it grew the metal in 19 of the 24 that did (RPBE in 4, and rev-vdW-DF2 in 2 if every adsorbate crowds every other), and wrongly in 3 of the 11 that didn't. It was off by 78 K (16%; +58 K) in 18 lowest reported temperatures of growth, against 47 K for guessing, and by 267 K (50%; +255 K) in 8 of decomposition, or 126 K (24%; +37 K) with graphite, against 86 K. Temperatures outside 50 to 650 °C count as those ends, and without graphite 9 of the 15 precursors didn't decompose below 650 °C. Most of the processes that grew the metal burn the ligands of Ru, Rh or Ir, and none confirms the model's growth from a chloride, or of a silicide or an aluminide. The model also missed our pass mark on published processes for Co, Cu, Ni, Pt, W and four nitrides, with no silicide or aluminide among them. They were listed beforehand, but the model was then changed after runs on closely related cycles, and a few weren't calculated. In rev-vdW-DF2 it grew the metal in 13 of 15 that did (7 if every adsorbate crowds every other, and 4 in RPBE), though two of those were only a Cu precursor's own decomposition. The count stayed at 13 until more of nitrogen's steps were added, which made it 14, but that came after these results had been seen, so the gain is no test. It grew the metal in just 2 of 12 more that had been set aside as poorer tests. It grew a conducting nitride in 2 of 10 that did, and only from 450 °C. Of 28 that gave an oxide, another nitride or nothing, it wrongly grew the conductor in 11 (4 with that crowding), and nothing in 14. With O₂ or O₃ as the only co-reactant, all 12 processes of Co, Cu, Ni and W really gave oxides, but it gave the metal in 7. It was off by a mean 122 K (23% of the absolute temperature; +89 K with its sign) in 11 lowest reported temperatures of growth, most of all on the nitrides, against 79 K for guessing their median. In 11 temperatures of decomposition, many only bounds and none on Cu or Ni, it was off by 264 K (51%; +264 K), or 135 K (26%; +84 K) with graphite, against 66 K. Those figures count as 650 °C the 2 that didn't grow below that, and the 7 that didn't decompose (1 with graphite)."], "members": [{"member": "Ti(C6H6)2", "note": "No temperature can be given in rev-vdW-DF2, r²SCAN+rVV10, optB88-vdW and RPBE. The precursor's carbon has no sink in the model's main runs, so any that stays shuts the face, and limits the growth by assumption. A lack of deposition by the precursor alone, or a window's upper end, is therefore no sign that it's stable. Only bare C atoms and chains become graphite, so any other fragments can jam the face, and delay that by over 100 K."}, {"member": "Ti(CH3)2Cp2", "note": "No temperature can be given in rev-vdW-DF2, r²SCAN+rVV10, optB88-vdW and RPBE. The precursor's carbon has no sink in the model's main runs, so any that stays shuts the face, and limits the growth by assumption. A lack of deposition by the precursor alone, or a window's upper end, is therefore no sign that it's stable. In the other limit, if its carbon can also become graphite with no barrier, which may be too easy, the precursor alone first goes on depositing at 400 °C in rev-vdW-DF2. Only bare C atoms and chains become graphite, so any other fragments can jam the face, and delay that by over 100 K."}, {"member": "Ti(CH3)Cl3", "note": "With shared crowding, 448 K. Any metal from the precursor by itself grows at this compound face's rates, though it would soon cover the face, so such growth may be false. The precursor's carbon has no sink in the model's main runs, so any that stays shuts the face, and limits the growth by assumption. A lack of deposition by the precursor alone, or a window's upper end, is therefore no sign that it's stable. In the other limit, if its carbon can also become graphite with no barrier, which may be too easy, the precursor alone first goes on depositing at 125 °C in rev-vdW-DF2. Only bare C atoms and chains become graphite, so any other fragments can jam the face, and delay that by over 100 K. TiCl3 leaves as fast as its vapour pressure in the model allows at 200 to 225 °C in r²SCAN+rVV10; 225 °C in optB88-vdW. That rate is an upper bound, and the pressure can be several powers of ten off, so any etching, onset or end of growth there is unsure. Near or below the simulated amounts of C*, DFT's layers rebuild the face or react, so their saturation is unsure, and a real face may go on reacting.", "rev-vdW-DF2": 473.0, "r²SCAN+rVV10": 498.0, "RPBE": 423.0}, {"member": "Ti(CH3CH(CH3)O)4", "note": "No temperature can be given in rev-vdW-DF2, r²SCAN+rVV10, optB88-vdW and RPBE. The precursor's carbon has no sink in the model's main runs, so any that stays shuts the face, and limits the growth by assumption. A lack of deposition by the precursor alone, or a window's upper end, is therefore no sign that it's stable. In the other limit, if its carbon can also become graphite with no barrier, which may be too easy, the precursor alone still stops up to 650 °C in rev-vdW-DF2. Other residues, or fragments that don't reach bare C, can still shut the face, so that is no sign of stability either. Near or below the simulated amounts of O*, DFT's layers rebuild the face or react, so their saturation is unsure, and a real face may go on reacting."}, {"member": "Ti(N(CH3)2)2Cl2", "note": "No temperature can be given in RPBE. Any metal from the precursor by itself grows at this compound face's rates, though it would soon cover the face, so such growth may be false. The precursor's carbon has no sink in the model's main runs, so any that stays shuts the face, and limits the growth by assumption. A lack of deposition by the precursor alone, or a window's upper end, is therefore no sign that it's stable. In the other limit, if its carbon can also become graphite with no barrier, which may be too easy, the precursor alone first goes on depositing at 300 °C in rev-vdW-DF2. Only bare C atoms and chains become graphite, so any other fragments can jam the face, and delay that by over 100 K. Near or below the simulated amounts of C* and N*, DFT's layers rebuild the face or react, so their saturation is unsure, and a real face may go on reacting.", "rev-vdW-DF2": 598.0}, {"member": "Ti(N(CH3)2)3Cp", "note": "No temperature can be given in rev-vdW-DF2, r²SCAN+rVV10, optB88-vdW and RPBE. The precursor's carbon has no sink in the model's main runs, so any that stays shuts the face, and limits the growth by assumption. A lack of deposition by the precursor alone, or a window's upper end, is therefore no sign that it's stable. In the other limit, if its carbon can also become graphite with no barrier, which may be too easy, the precursor alone still stops up to 650 °C in rev-vdW-DF2. Other residues, or fragments that don't reach bare C, can still shut the face, so that is no sign of stability either."}, {"member": "Ti(N(CH3)2)4", "note": "No temperature can be given in rev-vdW-DF2, r²SCAN+rVV10, optB88-vdW and RPBE. The precursor's carbon has no sink in the model's main runs, so any that stays shuts the face, and limits the growth by assumption. A lack of deposition by the precursor alone, or a window's upper end, is therefore no sign that it's stable. Only bare C atoms and chains become graphite, so any other fragments can jam the face, and delay that by over 100 K. Near or below the simulated amounts of C* and N*, DFT's layers rebuild the face or react, so their saturation is unsure, and a real face may go on reacting."}, {"member": "TiBr4", "note": "TiBr3 leaves as fast as its vapour pressure in the model allows at 200 °C in r²SCAN+rVV10; 200 to 225 °C in optB88-vdW. That rate is an upper bound, and the pressure can be several powers of ten off, so any etching, onset or end of growth there is unsure."}, {"member": "TiCl4", "note": "TiCl3 leaves as fast as its vapour pressure in the model allows at 175 to 200 °C in rev-vdW-DF2; 200 °C in r²SCAN+rVV10; 225 °C in optB88-vdW. That rate is an upper bound, and the pressure can be several powers of ten off, so any etching, onset or end of growth there is unsure."}, {"member": "TiCpCl3", "note": "No temperature can be given in rev-vdW-DF2, r²SCAN+rVV10, optB88-vdW and RPBE. The precursor's carbon has no sink in the model's main runs, so any that stays shuts the face, and limits the growth by assumption. A lack of deposition by the precursor alone, or a window's upper end, is therefore no sign that it's stable. In the other limit, if its carbon can also become graphite with no barrier, which may be too easy, the precursor alone first goes on depositing at 350 °C in rev-vdW-DF2. Only bare C atoms and chains become graphite, so any other fragments can jam the face, and delay that by over 100 K."}, {"member": "TiF4", "note": "That rate is an upper bound, and the pressure can be several powers of ten off, so any etching, onset or end of growth there is unsure."}, {"member": "TiI4", "note": "TiI3 (which is assumed to be as volatile as TiBr3) leaves as fast as its vapour pressure in the model allows at 200 °C in r²SCAN+rVV10; 200 to 225 °C in optB88-vdW. That rate is an upper bound, and the pressure can be several powers of ten off, so any etching, onset or end of growth there is unsure."}]}, {"quantity": "the lowest temperature at which one dose of the precursor by itself leaves a C atom a nm² in broken ligands, in K", "methods_and_checks": ["Our own mean-field simulations of thermal ALD on one face of the film, every 25 °C from 50 to 650 °C, with rate constants from plane-wave DFT: rev-vdW-DF2's structures and vibrations, and each functional's single points. Doses are 10 Pa of the precursor for 2 s and 100 Pa of each co-reactant for 10 s. optB88-vdW is close kin to rev-vdW-DF2, and RPBE has no dispersion, which can give a molecule a false barrier to landing. The model has only the film's own surface and buries free carbon only where a quantity says so, so it can miss the decomposition that ends a real window. It assumes that by-products never return, so that an uphill cycle can run, that a dose of Si or B limits itself, and that just one layer of a compound film can react in a cycle, and mixes freely. It also assumes that H and a co-reactant's own species don't crowd the precursor's, though in DFT's layers they do. Many windows rest on that, so a note gives rev-vdW-DF2's value with shared crowding where it differs. Each cycle has its own list of steps, whose choice can change a carbon-bearing precursor's growth hundreds of times, and decide whether there is any. A full layer can jam, since a step's products need their whole size in it, which can give a false lack of growth. Growth can be very sensitive to those sizes: making one residue 7% smaller cut one cycle's a hundredfold, and giving fragments that differ only in H their own sizes, in place of one, moved some onsets by over 200 K, in several functionals alike. Growth counts as the film's where it's near its composition, the precursor doesn't go on depositing with its residues, and no one foreign solid stays favoured, with over one atom a nm² of its foreign elements on the face, through all the doses (in unlimited growth, the precursor's) of the last cycle, or of most of the last ones where they swing. One usually is after some dose, so a real film may be impure. Growth doesn't count as self-limited where a longer dose of the precursor, or of a co-reactant with Al or Zn, was found to raise the deposit steeply, to several layers. All four functionals put every checked deposition from a halide, a carbonyl or RuO4 too far uphill, by about half of its enthalpy's mean size, so a lack of growth, or etching, may be false even where they agree. This model missed our pass mark against published processes (70% of each outcome right, and temperatures within 50 K, better than guessing their median and 75% in order). So did an earlier version, whose cases guided its changes. It ran at its own doses, on flat faces, and is fitted to no case, but wasn't built blind to any. Growth counted, self-limited or not, at any temperature that the paper tried, unless one foreign solid stayed favoured. The figures are rev-vdW-DF2's. Its new cases are too few for a pass. Of 6 processes that grew the metal, it grew it in 3, but all of those are just old cases with one more dose. In 6 that grew an oxide or a nitride, it grew no metal, but nothing else either. For 7 precursors, its temperatures of decomposition were a mean 219 K from the published ones (42% of the absolute temperature; +162 K with its sign), or 120 K (23%; +40 K) if their carbon can become graphite, against 85 K for guessing their median. Many of the published ones are only upper bounds, and one is disputed. On the old cases, which are no test of the changes, it grew the metal in 19 of the 24 that did (RPBE in 4, and rev-vdW-DF2 in 2 if every adsorbate crowds every other), and wrongly in 3 of the 11 that didn't. It was off by 78 K (16%; +58 K) in 18 lowest reported temperatures of growth, against 47 K for guessing, and by 267 K (50%; +255 K) in 8 of decomposition, or 126 K (24%; +37 K) with graphite, against 86 K. Temperatures outside 50 to 650 °C count as those ends, and without graphite 9 of the 15 precursors didn't decompose below 650 °C. Most of the processes that grew the metal burn the ligands of Ru, Rh or Ir, and none confirms the model's growth from a chloride, or of a silicide or an aluminide. The model also missed our pass mark on published processes for Co, Cu, Ni, Pt, W and four nitrides, with no silicide or aluminide among them. They were listed beforehand, but the model was then changed after runs on closely related cycles, and a few weren't calculated. In rev-vdW-DF2 it grew the metal in 13 of 15 that did (7 if every adsorbate crowds every other, and 4 in RPBE), though two of those were only a Cu precursor's own decomposition. The count stayed at 13 until more of nitrogen's steps were added, which made it 14, but that came after these results had been seen, so the gain is no test. It grew the metal in just 2 of 12 more that had been set aside as poorer tests. It grew a conducting nitride in 2 of 10 that did, and only from 450 °C. Of 28 that gave an oxide, another nitride or nothing, it wrongly grew the conductor in 11 (4 with that crowding), and nothing in 14. With O₂ or O₃ as the only co-reactant, all 12 processes of Co, Cu, Ni and W really gave oxides, but it gave the metal in 7. It was off by a mean 122 K (23% of the absolute temperature; +89 K with its sign) in 11 lowest reported temperatures of growth, most of all on the nitrides, against 79 K for guessing their median. In 11 temperatures of decomposition, many only bounds and none on Cu or Ni, it was off by 264 K (51%; +264 K), or 135 K (26%; +84 K) with graphite, against 66 K. Those figures count as 650 °C the 2 that didn't grow below that, and the 7 that didn't decompose (1 with graphite)."], "members": [{"member": "Ti(C6H6)2", "note": "Perhaps lower in rev-vdW-DF2, r²SCAN+rVV10 and optB88-vdW. The precursor's carbon has no sink in the model's main runs, so any that stays shuts the face, and limits the growth by assumption. A lack of deposition by the precursor alone, or a window's upper end, is therefore no sign that it's stable. Only bare C atoms and chains become graphite, so any other fragments can jam the face, and delay that by over 100 K.", "rev-vdW-DF2": 323.0, "r²SCAN+rVV10": 323.0, "optB88-vdW": 323.0}, {"member": "Ti(CH3)2Cp2", "note": "Perhaps lower in rev-vdW-DF2 and r²SCAN+rVV10. The precursor's carbon has no sink in the model's main runs, so any that stays shuts the face, and limits the growth by assumption. A lack of deposition by the precursor alone, or a window's upper end, is therefore no sign that it's stable. In the other limit, if its carbon can also become graphite with no barrier, which may be too easy, the precursor alone first goes on depositing at 400 °C in rev-vdW-DF2. Only bare C atoms and chains become graphite, so any other fragments can jam the face, and delay that by over 100 K.", "rev-vdW-DF2": 323.0, "r²SCAN+rVV10": 323.0, "optB88-vdW": 348.0}, {"member": "Ti(CH3)Cl3", "note": "Any metal from the precursor by itself grows at this compound face's rates, though it would soon cover the face, so such growth may be false. The precursor's carbon has no sink in the model's main runs, so any that stays shuts the face, and limits the growth by assumption. A lack of deposition by the precursor alone, or a window's upper end, is therefore no sign that it's stable. In the other limit, if its carbon can also become graphite with no barrier, which may be too easy, the precursor alone first goes on depositing at 125 °C in rev-vdW-DF2. Only bare C atoms and chains become graphite, so any other fragments can jam the face, and delay that by over 100 K. TiCl3 leaves as fast as its vapour pressure in the model allows at 200 to 225 °C in r²SCAN+rVV10; 225 °C in optB88-vdW. That rate is an upper bound, and the pressure can be several powers of ten off, so any etching, onset or end of growth there is unsure. Near or below the simulated amounts of C*, DFT's layers rebuild the face or react, so their saturation is unsure, and a real face may go on reacting.", "rev-vdW-DF2": 398.0, "r²SCAN+rVV10": 398.0, "optB88-vdW": 423.0}, {"member": "Ti(CH3CH(CH3)O)4", "note": "Perhaps lower in rev-vdW-DF2 and optB88-vdW. The precursor's carbon has no sink in the model's main runs, so any that stays shuts the face, and limits the growth by assumption. A lack of deposition by the precursor alone, or a window's upper end, is therefore no sign that it's stable. In the other limit, if its carbon can also become graphite with no barrier, which may be too easy, the precursor alone still stops up to 650 °C in rev-vdW-DF2. Other residues, or fragments that don't reach bare C, can still shut the face, so that is no sign of stability either. Near or below the simulated amounts of O*, DFT's layers rebuild the face or react, so their saturation is unsure, and a real face may go on reacting.", "rev-vdW-DF2": 323.0, "r²SCAN+rVV10": 348.0, "optB88-vdW": 323.0}, {"member": "Ti(N(CH3)2)2Cl2", "note": "Perhaps lower in rev-vdW-DF2, r²SCAN+rVV10 and optB88-vdW. With shared crowding, 398 K. Any metal from the precursor by itself grows at this compound face's rates, though it would soon cover the face, so such growth may be false. The precursor's carbon has no sink in the model's main runs, so any that stays shuts the face, and limits the growth by assumption. A lack of deposition by the precursor alone, or a window's upper end, is therefore no sign that it's stable. In the other limit, if its carbon can also become graphite with no barrier, which may be too easy, the precursor alone first goes on depositing at 300 °C in rev-vdW-DF2. Only bare C atoms and chains become graphite, so any other fragments can jam the face, and delay that by over 100 K. Near or below the simulated amounts of C* and N*, DFT's layers rebuild the face or react, so their saturation is unsure, and a real face may go on reacting.", "rev-vdW-DF2": 323.0, "r²SCAN+rVV10": 323.0, "optB88-vdW": 323.0}, {"member": "Ti(N(CH3)2)3Cp", "note": "The precursor's carbon has no sink in the model's main runs, so any that stays shuts the face, and limits the growth by assumption. A lack of deposition by the precursor alone, or a window's upper end, is therefore no sign that it's stable. In the other limit, if its carbon can also become graphite with no barrier, which may be too easy, the precursor alone still stops up to 650 °C in rev-vdW-DF2. Other residues, or fragments that don't reach bare C, can still shut the face, so that is no sign of stability either.", "rev-vdW-DF2": 398.0, "r²SCAN+rVV10": 423.0, "optB88-vdW": 423.0}, {"member": "Ti(N(CH3)2)4", "note": "The precursor's carbon has no sink in the model's main runs, so any that stays shuts the face, and limits the growth by assumption. A lack of deposition by the precursor alone, or a window's upper end, is therefore no sign that it's stable. Only bare C atoms and chains become graphite, so any other fragments can jam the face, and delay that by over 100 K. Near or below the simulated amounts of C* and N*, DFT's layers rebuild the face or react, so their saturation is unsure, and a real face may go on reacting.", "rev-vdW-DF2": 373.0, "r²SCAN+rVV10": 398.0, "optB88-vdW": 373.0}, {"member": "TiCpCl3", "note": "The precursor's carbon has no sink in the model's main runs, so any that stays shuts the face, and limits the growth by assumption. A lack of deposition by the precursor alone, or a window's upper end, is therefore no sign that it's stable. In the other limit, if its carbon can also become graphite with no barrier, which may be too easy, the precursor alone first goes on depositing at 350 °C in rev-vdW-DF2. Only bare C atoms and chains become graphite, so any other fragments can jam the face, and delay that by over 100 K.", "rev-vdW-DF2": 498.0, "r²SCAN+rVV10": 573.0, "optB88-vdW": 548.0}], "agreement": {"margin": 25.0, "all methods": {"on_each_member's_sign": {"agree": 8, "disagree": 0}, "on_each_pair's_order": {"agree": 18, "disagree": 0, "too_close_to_tell": 10}}, "r²SCAN+rVV10 against rev-vdW-DF2": {"on_each_member's_sign": {"agree": 8, "disagree": 0}, "on_each_pair's_order": {"agree": 19, "disagree": 0, "too_close_to_tell": 9}, "mean_difference": 18.8, "mean_absolute_difference_as_percent_of_the_mean_size": 5.1, "mean_absolute_difference_in_changes_between_members_as_percent_of_their_mean_size": 40.0}, "optB88-vdW against rev-vdW-DF2": {"on_each_member's_sign": {"agree": 8, "disagree": 0}, "on_each_pair's_order": {"agree": 18, "disagree": 0, "too_close_to_tell": 10}, "mean_difference": 15.6, "mean_absolute_difference_as_percent_of_the_mean_size": 4.2, "mean_absolute_difference_in_changes_between_members_as_percent_of_their_mean_size": 30.7}}}, {"quantity": "the lowest temperature at which the precursor by itself goes on depositing if its carbon can also become graphite with no barrier, in K", "methods_and_checks": ["Our own mean-field simulations of thermal ALD on one face of the film, every 25 °C from 50 to 650 °C, with rate constants from plane-wave DFT: rev-vdW-DF2's structures and vibrations, and each functional's single points. Doses are 10 Pa of the precursor for 2 s and 100 Pa of each co-reactant for 10 s. optB88-vdW is close kin to rev-vdW-DF2, and RPBE has no dispersion, which can give a molecule a false barrier to landing. The model has only the film's own surface and buries free carbon only where a quantity says so, so it can miss the decomposition that ends a real window. It assumes that by-products never return, so that an uphill cycle can run, that a dose of Si or B limits itself, and that just one layer of a compound film can react in a cycle, and mixes freely. It also assumes that H and a co-reactant's own species don't crowd the precursor's, though in DFT's layers they do. Many windows rest on that, so a note gives rev-vdW-DF2's value with shared crowding where it differs. Each cycle has its own list of steps, whose choice can change a carbon-bearing precursor's growth hundreds of times, and decide whether there is any. A full layer can jam, since a step's products need their whole size in it, which can give a false lack of growth. Growth can be very sensitive to those sizes: making one residue 7% smaller cut one cycle's a hundredfold, and giving fragments that differ only in H their own sizes, in place of one, moved some onsets by over 200 K, in several functionals alike. Growth counts as the film's where it's near its composition, the precursor doesn't go on depositing with its residues, and no one foreign solid stays favoured, with over one atom a nm² of its foreign elements on the face, through all the doses (in unlimited growth, the precursor's) of the last cycle, or of most of the last ones where they swing. One usually is after some dose, so a real film may be impure. Growth doesn't count as self-limited where a longer dose of the precursor, or of a co-reactant with Al or Zn, was found to raise the deposit steeply, to several layers. All four functionals put every checked deposition from a halide, a carbonyl or RuO4 too far uphill, by about half of its enthalpy's mean size, so a lack of growth, or etching, may be false even where they agree. This model missed our pass mark against published processes (70% of each outcome right, and temperatures within 50 K, better than guessing their median and 75% in order). So did an earlier version, whose cases guided its changes. It ran at its own doses, on flat faces, and is fitted to no case, but wasn't built blind to any. Growth counted, self-limited or not, at any temperature that the paper tried, unless one foreign solid stayed favoured. The figures are rev-vdW-DF2's. Its new cases are too few for a pass. Of 6 processes that grew the metal, it grew it in 3, but all of those are just old cases with one more dose. In 6 that grew an oxide or a nitride, it grew no metal, but nothing else either. For 7 precursors, its temperatures of decomposition were a mean 219 K from the published ones (42% of the absolute temperature; +162 K with its sign), or 120 K (23%; +40 K) if their carbon can become graphite, against 85 K for guessing their median. Many of the published ones are only upper bounds, and one is disputed. On the old cases, which are no test of the changes, it grew the metal in 19 of the 24 that did (RPBE in 4, and rev-vdW-DF2 in 2 if every adsorbate crowds every other), and wrongly in 3 of the 11 that didn't. It was off by 78 K (16%; +58 K) in 18 lowest reported temperatures of growth, against 47 K for guessing, and by 267 K (50%; +255 K) in 8 of decomposition, or 126 K (24%; +37 K) with graphite, against 86 K. Temperatures outside 50 to 650 °C count as those ends, and without graphite 9 of the 15 precursors didn't decompose below 650 °C. Most of the processes that grew the metal burn the ligands of Ru, Rh or Ir, and none confirms the model's growth from a chloride, or of a silicide or an aluminide. The model also missed our pass mark on published processes for Co, Cu, Ni, Pt, W and four nitrides, with no silicide or aluminide among them. They were listed beforehand, but the model was then changed after runs on closely related cycles, and a few weren't calculated. In rev-vdW-DF2 it grew the metal in 13 of 15 that did (7 if every adsorbate crowds every other, and 4 in RPBE), though two of those were only a Cu precursor's own decomposition. The count stayed at 13 until more of nitrogen's steps were added, which made it 14, but that came after these results had been seen, so the gain is no test. It grew the metal in just 2 of 12 more that had been set aside as poorer tests. It grew a conducting nitride in 2 of 10 that did, and only from 450 °C. Of 28 that gave an oxide, another nitride or nothing, it wrongly grew the conductor in 11 (4 with that crowding), and nothing in 14. With O₂ or O₃ as the only co-reactant, all 12 processes of Co, Cu, Ni and W really gave oxides, but it gave the metal in 7. It was off by a mean 122 K (23% of the absolute temperature; +89 K with its sign) in 11 lowest reported temperatures of growth, most of all on the nitrides, against 79 K for guessing their median. In 11 temperatures of decomposition, many only bounds and none on Cu or Ni, it was off by 264 K (51%; +264 K), or 135 K (26%; +84 K) with graphite, against 66 K. Those figures count as 650 °C the 2 that didn't grow below that, and the 7 that didn't decompose (1 with graphite)."], "members": [{"member": "Ti(C6H6)2", "note": "No temperature can be given in RPBE. The precursor's carbon has no sink in the model's main runs, so any that stays shuts the face, and limits the growth by assumption. A lack of deposition by the precursor alone, or a window's upper end, is therefore no sign that it's stable. Only bare C atoms and chains become graphite, so any other fragments can jam the face, and delay that by over 100 K."}, {"member": "Ti(CH3)2Cp2", "note": "No temperature can be given in RPBE. The precursor's carbon has no sink in the model's main runs, so any that stays shuts the face, and limits the growth by assumption. A lack of deposition by the precursor alone, or a window's upper end, is therefore no sign that it's stable. In the other limit, if its carbon can also become graphite with no barrier, which may be too easy, the precursor alone first goes on depositing at 400 °C in rev-vdW-DF2. Only bare C atoms and chains become graphite, so any other fragments can jam the face, and delay that by over 100 K.", "rev-vdW-DF2": 673.0}, {"member": "Ti(CH3)Cl3", "note": "Any metal from the precursor by itself grows at this compound face's rates, though it would soon cover the face, so such growth may be false. The precursor's carbon has no sink in the model's main runs, so any that stays shuts the face, and limits the growth by assumption. A lack of deposition by the precursor alone, or a window's upper end, is therefore no sign that it's stable. In the other limit, if its carbon can also become graphite with no barrier, which may be too easy, the precursor alone first goes on depositing at 125 °C in rev-vdW-DF2. Only bare C atoms and chains become graphite, so any other fragments can jam the face, and delay that by over 100 K. TiCl3 leaves as fast as its vapour pressure in the model allows at 200 to 225 °C in r²SCAN+rVV10; 225 °C in optB88-vdW. That rate is an upper bound, and the pressure can be several powers of ten off, so any etching, onset or end of growth there is unsure. Near or below the simulated amounts of C*, DFT's layers rebuild the face or react, so their saturation is unsure, and a real face may go on reacting.", "rev-vdW-DF2": 398.0, "optB88-vdW": 398.0, "RPBE": 423.0}, {"member": "Ti(CH3CH(CH3)O)4", "note": "No temperature can be given in rev-vdW-DF2, r²SCAN+rVV10, optB88-vdW and RPBE. The precursor's carbon has no sink in the model's main runs, so any that stays shuts the face, and limits the growth by assumption. A lack of deposition by the precursor alone, or a window's upper end, is therefore no sign that it's stable. In the other limit, if its carbon can also become graphite with no barrier, which may be too easy, the precursor alone still stops up to 650 °C in rev-vdW-DF2. Other residues, or fragments that don't reach bare C, can still shut the face, so that is no sign of stability either. Near or below the simulated amounts of O*, DFT's layers rebuild the face or react, so their saturation is unsure, and a real face may go on reacting."}, {"member": "Ti(N(CH3)2)2Cl2", "note": "No temperature can be given in RPBE. Any metal from the precursor by itself grows at this compound face's rates, though it would soon cover the face, so such growth may be false. The precursor's carbon has no sink in the model's main runs, so any that stays shuts the face, and limits the growth by assumption. A lack of deposition by the precursor alone, or a window's upper end, is therefore no sign that it's stable. In the other limit, if its carbon can also become graphite with no barrier, which may be too easy, the precursor alone first goes on depositing at 300 °C in rev-vdW-DF2. Only bare C atoms and chains become graphite, so any other fragments can jam the face, and delay that by over 100 K. Near or below the simulated amounts of C* and N*, DFT's layers rebuild the face or react, so their saturation is unsure, and a real face may go on reacting.", "rev-vdW-DF2": 573.0, "optB88-vdW": 573.0}, {"member": "Ti(N(CH3)2)3Cp", "note": "No temperature can be given in rev-vdW-DF2, r²SCAN+rVV10, optB88-vdW and RPBE. The precursor's carbon has no sink in the model's main runs, so any that stays shuts the face, and limits the growth by assumption. A lack of deposition by the precursor alone, or a window's upper end, is therefore no sign that it's stable. In the other limit, if its carbon can also become graphite with no barrier, which may be too easy, the precursor alone still stops up to 650 °C in rev-vdW-DF2. Other residues, or fragments that don't reach bare C, can still shut the face, so that is no sign of stability either."}, {"member": "Ti(N(CH3)2)4", "note": "No temperature can be given in r²SCAN+rVV10 and RPBE. With shared crowding, none. The precursor's carbon has no sink in the model's main runs, so any that stays shuts the face, and limits the growth by assumption. A lack of deposition by the precursor alone, or a window's upper end, is therefore no sign that it's stable. Only bare C atoms and chains become graphite, so any other fragments can jam the face, and delay that by over 100 K. Near or below the simulated amounts of C* and N*, DFT's layers rebuild the face or react, so their saturation is unsure, and a real face may go on reacting."}, {"member": "TiCpCl3", "note": "No temperature can be given in RPBE. The precursor's carbon has no sink in the model's main runs, so any that stays shuts the face, and limits the growth by assumption. A lack of deposition by the precursor alone, or a window's upper end, is therefore no sign that it's stable. In the other limit, if its carbon can also become graphite with no barrier, which may be too easy, the precursor alone first goes on depositing at 350 °C in rev-vdW-DF2. Only bare C atoms and chains become graphite, so any other fragments can jam the face, and delay that by over 100 K."}]}, {"quantity": "the width of the film's window of self-limited growth up to 400 °C, in K (25 for each temperature in it)", "methods_and_checks": ["Our own mean-field simulations of thermal ALD on one face of the film, every 25 °C from 50 to 650 °C, with rate constants from plane-wave DFT: rev-vdW-DF2's structures and vibrations, and each functional's single points. Doses are 10 Pa of the precursor for 2 s and 100 Pa of each co-reactant for 10 s. optB88-vdW is close kin to rev-vdW-DF2, and RPBE has no dispersion, which can give a molecule a false barrier to landing. The model has only the film's own surface and buries free carbon only where a quantity says so, so it can miss the decomposition that ends a real window. It assumes that by-products never return, so that an uphill cycle can run, that a dose of Si or B limits itself, and that just one layer of a compound film can react in a cycle, and mixes freely. It also assumes that H and a co-reactant's own species don't crowd the precursor's, though in DFT's layers they do. Many windows rest on that, so a note gives rev-vdW-DF2's value with shared crowding where it differs. Each cycle has its own list of steps, whose choice can change a carbon-bearing precursor's growth hundreds of times, and decide whether there is any. A full layer can jam, since a step's products need their whole size in it, which can give a false lack of growth. Growth can be very sensitive to those sizes: making one residue 7% smaller cut one cycle's a hundredfold, and giving fragments that differ only in H their own sizes, in place of one, moved some onsets by over 200 K, in several functionals alike. Growth counts as the film's where it's near its composition, the precursor doesn't go on depositing with its residues, and no one foreign solid stays favoured, with over one atom a nm² of its foreign elements on the face, through all the doses (in unlimited growth, the precursor's) of the last cycle, or of most of the last ones where they swing. One usually is after some dose, so a real film may be impure. Growth doesn't count as self-limited where a longer dose of the precursor, or of a co-reactant with Al or Zn, was found to raise the deposit steeply, to several layers. All four functionals put every checked deposition from a halide, a carbonyl or RuO4 too far uphill, by about half of its enthalpy's mean size, so a lack of growth, or etching, may be false even where they agree. This model missed our pass mark against published processes (70% of each outcome right, and temperatures within 50 K, better than guessing their median and 75% in order). So did an earlier version, whose cases guided its changes. It ran at its own doses, on flat faces, and is fitted to no case, but wasn't built blind to any. Growth counted, self-limited or not, at any temperature that the paper tried, unless one foreign solid stayed favoured. The figures are rev-vdW-DF2's. Its new cases are too few for a pass. Of 6 processes that grew the metal, it grew it in 3, but all of those are just old cases with one more dose. In 6 that grew an oxide or a nitride, it grew no metal, but nothing else either. For 7 precursors, its temperatures of decomposition were a mean 219 K from the published ones (42% of the absolute temperature; +162 K with its sign), or 120 K (23%; +40 K) if their carbon can become graphite, against 85 K for guessing their median. Many of the published ones are only upper bounds, and one is disputed. On the old cases, which are no test of the changes, it grew the metal in 19 of the 24 that did (RPBE in 4, and rev-vdW-DF2 in 2 if every adsorbate crowds every other), and wrongly in 3 of the 11 that didn't. It was off by 78 K (16%; +58 K) in 18 lowest reported temperatures of growth, against 47 K for guessing, and by 267 K (50%; +255 K) in 8 of decomposition, or 126 K (24%; +37 K) with graphite, against 86 K. Temperatures outside 50 to 650 °C count as those ends, and without graphite 9 of the 15 precursors didn't decompose below 650 °C. Most of the processes that grew the metal burn the ligands of Ru, Rh or Ir, and none confirms the model's growth from a chloride, or of a silicide or an aluminide. The model also missed our pass mark on published processes for Co, Cu, Ni, Pt, W and four nitrides, with no silicide or aluminide among them. They were listed beforehand, but the model was then changed after runs on closely related cycles, and a few weren't calculated. In rev-vdW-DF2 it grew the metal in 13 of 15 that did (7 if every adsorbate crowds every other, and 4 in RPBE), though two of those were only a Cu precursor's own decomposition. The count stayed at 13 until more of nitrogen's steps were added, which made it 14, but that came after these results had been seen, so the gain is no test. It grew the metal in just 2 of 12 more that had been set aside as poorer tests. It grew a conducting nitride in 2 of 10 that did, and only from 450 °C. Of 28 that gave an oxide, another nitride or nothing, it wrongly grew the conductor in 11 (4 with that crowding), and nothing in 14. With O₂ or O₃ as the only co-reactant, all 12 processes of Co, Cu, Ni and W really gave oxides, but it gave the metal in 7. It was off by a mean 122 K (23% of the absolute temperature; +89 K with its sign) in 11 lowest reported temperatures of growth, most of all on the nitrides, against 79 K for guessing their median. In 11 temperatures of decomposition, many only bounds and none on Cu or Ni, it was off by 264 K (51%; +264 K), or 135 K (26%; +84 K) with graphite, against 66 K. Those figures count as 650 °C the 2 that didn't grow below that, and the 7 that didn't decompose (1 with graphite)."], "members": [{"member": "Ti(C6H6)2", "note": "The precursor's carbon has no sink in the model's main runs, so any that stays shuts the face, and limits the growth by assumption. A lack of deposition by the precursor alone, or a window's upper end, is therefore no sign that it's stable. Only bare C atoms and chains become graphite, so any other fragments can jam the face, and delay that by over 100 K. ", "rev-vdW-DF2": 0.0, "r²SCAN+rVV10": 0.0, "optB88-vdW": 0.0, "RPBE": 0.0}, {"member": "Ti(CH3)2Cp2", "note": "The precursor's carbon has no sink in the model's main runs, so any that stays shuts the face, and limits the growth by assumption. A lack of deposition by the precursor alone, or a window's upper end, is therefore no sign that it's stable. In the other limit, if its carbon can also become graphite with no barrier, which may be too easy, the precursor alone first goes on depositing at 400 °C in rev-vdW-DF2. Only bare C atoms and chains become graphite, so any other fragments can jam the face, and delay that by over 100 K.", "rev-vdW-DF2": 0.0, "r²SCAN+rVV10": 0.0, "optB88-vdW": 0.0, "RPBE": 0.0}, {"member": "Ti(CH3)Cl3", "note": "Any metal from the precursor by itself grows at this compound face's rates, though it would soon cover the face, so such growth may be false. The precursor's carbon has no sink in the model's main runs, so any that stays shuts the face, and limits the growth by assumption. A lack of deposition by the precursor alone, or a window's upper end, is therefore no sign that it's stable. In the other limit, if its carbon can also become graphite with no barrier, which may be too easy, the precursor alone first goes on depositing at 125 °C in rev-vdW-DF2. Only bare C atoms and chains become graphite, so any other fragments can jam the face, and delay that by over 100 K. TiCl3 leaves as fast as its vapour pressure in the model allows at 200 to 225 °C in r²SCAN+rVV10; 225 °C in optB88-vdW. That rate is an upper bound, and the pressure can be several powers of ten off, so any etching, onset or end of growth there is unsure. At 75 and 125 to 250 °C in rev-vdW-DF2; 150 and 250 °C in r²SCAN+rVV10; 100 and 250 to 300 °C in optB88-vdW the cycles don't settle, but swing, and their mean is given. Such swings need the model's uniform layer, and may not be real. In rev-vdW-DF2 at 150 to 175, 275 to 325 and 400 °C a dose converts or removes nearly all of the main solid in the one layer within reach, so with a deeper reach it might go on. Near or below the simulated amounts of C*, DFT's layers rebuild the face or react, so their saturation is unsure, and a real face may go on reacting.", "rev-vdW-DF2": 0.0, "r²SCAN+rVV10": 0.0, "optB88-vdW": 0.0, "RPBE": 0.0}, {"member": "Ti(CH3CH(CH3)O)4", "note": "The precursor's carbon has no sink in the model's main runs, so any that stays shuts the face, and limits the growth by assumption. A lack of deposition by the precursor alone, or a window's upper end, is therefore no sign that it's stable. In the other limit, if its carbon can also become graphite with no barrier, which may be too easy, the precursor alone still stops up to 650 °C in rev-vdW-DF2. Other residues, or fragments that don't reach bare C, can still shut the face, so that is no sign of stability either. Near or below the simulated amounts of O*, DFT's layers rebuild the face or react, so their saturation is unsure, and a real face may go on reacting.", "rev-vdW-DF2": 0.0, "r²SCAN+rVV10": 0.0, "optB88-vdW": 0.0, "RPBE": 0.0}, {"member": "Ti(N(CH3)2)2Cl2", "note": "Any metal from the precursor by itself grows at this compound face's rates, though it would soon cover the face, so such growth may be false. The precursor's carbon has no sink in the model's main runs, so any that stays shuts the face, and limits the growth by assumption. A lack of deposition by the precursor alone, or a window's upper end, is therefore no sign that it's stable. In the other limit, if its carbon can also become graphite with no barrier, which may be too easy, the precursor alone first goes on depositing at 300 °C in rev-vdW-DF2. Only bare C atoms and chains become graphite, so any other fragments can jam the face, and delay that by over 100 K. Near or below the simulated amounts of C* and N*, DFT's layers rebuild the face or react, so their saturation is unsure, and a real face may go on reacting.", "rev-vdW-DF2": 0.0, "r²SCAN+rVV10": 0.0, "optB88-vdW": 0.0, "RPBE": 0.0}, {"member": "Ti(N(CH3)2)3Cp", "note": "The precursor's carbon has no sink in the model's main runs, so any that stays shuts the face, and limits the growth by assumption. A lack of deposition by the precursor alone, or a window's upper end, is therefore no sign that it's stable. In the other limit, if its carbon can also become graphite with no barrier, which may be too easy, the precursor alone still stops up to 650 °C in rev-vdW-DF2. Other residues, or fragments that don't reach bare C, can still shut the face, so that is no sign of stability either.", "rev-vdW-DF2": 0.0, "r²SCAN+rVV10": 0.0, "optB88-vdW": 0.0, "RPBE": 0.0}, {"member": "Ti(N(CH3)2)4", "note": "The precursor's carbon has no sink in the model's main runs, so any that stays shuts the face, and limits the growth by assumption. A lack of deposition by the precursor alone, or a window's upper end, is therefore no sign that it's stable. Only bare C atoms and chains become graphite, so any other fragments can jam the face, and delay that by over 100 K. Near or below the simulated amounts of C* and N*, DFT's layers rebuild the face or react, so their saturation is unsure, and a real face may go on reacting.", "rev-vdW-DF2": 0.0, "r²SCAN+rVV10": 0.0, "optB88-vdW": 0.0, "RPBE": 0.0}, {"member": "TiBr4", "note": "With shared crowding, 25 K. TiBr3 leaves as fast as its vapour pressure in the model allows at 175 to 200 °C in rev-vdW-DF2; 200 to 275 °C in r²SCAN+rVV10; 200 to 275 °C in optB88-vdW. That rate is an upper bound, and the pressure can be several powers of ten off, so any etching, onset or end of growth there is unsure. Up to 400 °C the film is etched as TiBr3 in only some functionals (175 to 400 °C in RPBE), so that may be their error. At 175 °C that gas's vapour pressure is about 1e-5 Pa in rev-vdW-DF2, 1e-6 Pa in r²SCAN+rVV10, 1e-6 Pa in optB88-vdW and 1e11 Pa in RPBE. Whether the film grows up to 400 °C in rev-vdW-DF2 is reversed if a metal atom can join or leave the film with one halogen, as at a kink. In rev-vdW-DF2 at 275 to 400 °C a dose converts or removes nearly all of the main solid in the one layer within reach, so with a deeper reach it might go on.", "rev-vdW-DF2": 0.0, "r²SCAN+rVV10": 0.0, "optB88-vdW": 0.0, "RPBE": 0.0}, {"member": "TiCl4", "note": "With shared crowding, 50 K. TiCl3 leaves as fast as its vapour pressure in the model allows at 175 to 225 °C in rev-vdW-DF2; 200 to 275 °C in r²SCAN+rVV10; 225 to 300 °C in optB88-vdW. That rate is an upper bound, and the pressure can be several powers of ten off, so any etching, onset or end of growth there is unsure. Up to 400 °C the film is etched as TiCl3 in only some functionals (150 to 400 °C in RPBE), so that may be their error. At 150 °C that gas's vapour pressure is about 1e-7 Pa in rev-vdW-DF2, 1e-8 Pa in r²SCAN+rVV10, 1e-9 Pa in optB88-vdW and 1e9 Pa in RPBE.", "rev-vdW-DF2": 0.0, "r²SCAN+rVV10": 0.0, "optB88-vdW": 0.0, "RPBE": 0.0}, {"member": "TiCpCl3", "note": "The precursor's carbon has no sink in the model's main runs, so any that stays shuts the face, and limits the growth by assumption. A lack of deposition by the precursor alone, or a window's upper end, is therefore no sign that it's stable. In the other limit, if its carbon can also become graphite with no barrier, which may be too easy, the precursor alone first goes on depositing at 350 °C in rev-vdW-DF2. Only bare C atoms and chains become graphite, so any other fragments can jam the face, and delay that by over 100 K.", "rev-vdW-DF2": 0.0, "r²SCAN+rVV10": 0.0, "optB88-vdW": 0.0, "RPBE": 0.0}, {"member": "TiF4", "note": "That rate is an upper bound, and the pressure can be several powers of ten off, so any etching, onset or end of growth there is unsure. Up to 400 °C the film is etched as TiF3 in only some functionals (250 to 400 °C in RPBE), so that may be their error. At 250 °C that gas's vapour pressure is about 1e-7 Pa in rev-vdW-DF2, 1e-10 Pa in r²SCAN+rVV10, 1e-9 Pa in optB88-vdW and 1e1 Pa in RPBE. In rev-vdW-DF2 at 225 to 400 °C a dose converts or removes nearly all of the main solid in the one layer within reach, so with a deeper reach it might go on.", "rev-vdW-DF2": 0.0, "r²SCAN+rVV10": 0.0, "optB88-vdW": 0.0, "RPBE": 0.0}, {"member": "TiI4", "note": "With shared crowding, 50 K. TiI3 (which is assumed to be as volatile as TiBr3) leaves as fast as its vapour pressure in the model allows at 200 to 275 °C in r²SCAN+rVV10; 200 to 225 °C in optB88-vdW. That rate is an upper bound, and the pressure can be several powers of ten off, so any etching, onset or end of growth there is unsure. Up to 400 °C the film is etched as TiI3 (which is assumed to be as volatile as TiBr3) in only some functionals (150 to 400 °C in RPBE), so that may be their error. Whether the film grows up to 400 °C in rev-vdW-DF2 is reversed if a metal atom can join or leave the film with one halogen, as at a kink. In rev-vdW-DF2 at 200 to 400 °C a dose converts or removes nearly all of the main solid in the one layer within reach, so with a deeper reach it might go on.", "rev-vdW-DF2": 0.0, "r²SCAN+rVV10": 0.0, "optB88-vdW": 0.0, "RPBE": 0.0}], "agreement": {"margin": 25.0, "all methods but RPBE": {"on_each_member's_sign": {"agree": 0, "disagree": 0, "too_close_to_tell": 12}, "on_each_pair's_order": {"agree": 0, "disagree": 0, "too_close_to_tell": 66}}, "all methods": {"on_each_member's_sign": {"agree": 0, "disagree": 0, "too_close_to_tell": 12}, "on_each_pair's_order": {"agree": 0, "disagree": 0, "too_close_to_tell": 66}}, "r²SCAN+rVV10 against rev-vdW-DF2": {"on_each_member's_sign": {"agree": 0, "disagree": 0, "too_close_to_tell": 12}, "on_each_pair's_order": {"agree": 0, "disagree": 0, "too_close_to_tell": 66}, "mean_difference": 0.0, "mean_absolute_difference_as_percent_of_the_mean_size": null, "mean_absolute_difference_in_changes_between_members_as_percent_of_their_mean_size": null}, "optB88-vdW against rev-vdW-DF2": {"on_each_member's_sign": {"agree": 0, "disagree": 0, "too_close_to_tell": 12}, "on_each_pair's_order": {"agree": 0, "disagree": 0, "too_close_to_tell": 66}, "mean_difference": 0.0, "mean_absolute_difference_as_percent_of_the_mean_size": null, "mean_absolute_difference_in_changes_between_members_as_percent_of_their_mean_size": null}, "RPBE against rev-vdW-DF2": {"on_each_member's_sign": {"agree": 0, "disagree": 0, "too_close_to_tell": 12}, "on_each_pair's_order": {"agree": 0, "disagree": 0, "too_close_to_tell": 66}, "mean_difference": 0.0, "mean_absolute_difference_as_percent_of_the_mean_size": null, "mean_absolute_difference_in_changes_between_members_as_percent_of_their_mean_size": null}}}]}